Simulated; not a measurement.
{"formula": "Ni5IrTe12", "space_group": "C2/m", "property": "Bader charges", "method": {"name": "r²SCAN+rVV10, with Bader's analysis of the density", "program": "our DFT code", "known_error": "In our tests on over 100 crystals, our DFT code's and VASP's mean charges of an element differed by 0.01 e in the median, and by about 0.3 e at most, in perchlorates, where our DFT code's match a calculation with all the electrons."}, "notes": ["Sites are numbered by element in the order of the structure's list, and are given only where an element's atoms differ by 0.05 e or more.", "A Bader charge is not an oxidation state: in a salt it's usually smaller, and in an alloy it also counts how the atoms share the space.", "Our own script averages the atoms' charges, and gives any maximum of the density on a bond between two like atoms of a non-metal or metalloid to those atoms.", "Electrons between the atoms, as in an electride, count as an atom's unless the density has a maximum there.", "The values leave out spin–orbit coupling."], "structure": {"cell": {"a": 6.648, "b": 11.532, "c": 11.405, "beta": 101.33}, "sites": [["Ni", "2a", 0, 0, 0], ["Ni", "4g", 0, 0.333, 0], ["Ni", "4h", 0, 0.1668, 0.5], ["Ir", "2d", 0, 0.5, 0.5], ["Te", "4i", 0.116, 0, 0.3817], ["Te", "4i", 0.2957, 0, 0.8841], ["Te", "8j", 0.1313, 0.328, 0.3815], ["Te", "8j", 0.2064, 0.1663, 0.1173]], "relaxed_in": "r²SCAN+rVV10", "starting_structure": "a guess, made by putting other elements into a known structure and scaling its cell"}, "values": {"mean_charges_e": {"Ni": 0.07, "Ir": -0.41, "Te": 0.01}, "charges_of_unlike_sites_e": {"Te1": 0.05, "Te2": -0.03, "Te3": 0.05, "Te4": -0.05}, "mean_basin_volumes_Å3": {"Ni": 12.3, "Ir": 20.2, "Te": 28.9}}, "ground_state": {"method": "r²SCAN+rVV10", "program": "our DFT code", "energy_above_hull_meV_per_atom": 11, "magnetic_order": "none"}, "run_times": {"this_property": ["Our DFT code, r²SCAN+rVV10 single point with Bader charges (18 atoms, 245 k-points): 64 s on 16 vCPUs (Intel Xeon)."]}}